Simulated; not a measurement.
{"series": "Wet etching by OH⁻, with 3 further water molecules: M(OH)₂(H₂O)–PH₂", "what_changes": "the element M", "about": "These values are gathered from the members' own records, and the series may have further members that aren't given here. A pair of members is compared in the methods that have both. The methods disagree on it if two put it in opposite orders, each by more than any stated margin, and it's otherwise too close to tell if one is within that margin. Signs are counted likewise. A percentage is null where the mean size is within the margin. Agreement between methods doesn't show that they're right.", "quantities": [{"quantity": "the free-energy barrier at 25 °C, in kJ/mol, as the largest rise from the separate reactants, their complex or an intermediate", "methods_and_checks": ["Each cluster is a free molecule, whose name gives the bond that breaks after a dash, or as atoms 1 and 2 of its SMILES, and one step's rate isn't a film's etch rate. The functionals' values are def2-TZVPD single points by PySCF 2.15.1, in SMD water unless another continuum is named, on B3LYP-D4's structures, which a learned potential proposed, and with B3LYP-D4's vibrations. Any CCSD(T) is Psi4 1.11's DLPNO, with MP2's correction to the basis limit and ωB97M-V's solvation. The separate reactants are the cluster alone, and the etchant with its waters, each at 1 mol/L but for water, which is pure. Every method's barrier is along the path whose top is the lowest found by ωB97M-V, though it may start from a minimum beside that path, and every method's highest free energy is on that same path, which needn't be the lowest by the other methods. These calculations missed their check against measurements. ωB97M-V's barriers are 13 kJ/mol (17%) off on average for molecules in water, and order 49 of 53 clearly different pairs rightly, but its differences are about as far off as the measured ones are large. Against films' etch rates it's 27 kJ/mol (30%) off for Si, Ge and their compounds, and 44 (54%) too low for metals' oxides. It orders only 24 of 35 clear pairs of films rightly, and wrongly makes nitride faster than silica in dilute HF, and Ge slower than Si in H₂O₂.", "A metal starts with at most four neighbours here, fewer than it has in many solids, and so may react far more easily than its film. Its levels include its uptake of water, which is taken to be fast, so they aren't like for like with a nonmetal's. It can take up only the case's own few waters, which it shares with any second metal, so it may still have too few.", "Water's own path also runs in such a bath, so a barrier above water's doesn't mean that this etchant slows the step."], "members": [{"member": "Al(OH)₂(H₂O)–PH₂", "note": "Hydrolysis.", "ωB97M-V": 30.7, "PBE0-D3(BJ)": 35.2, "r²SCAN-D4": 31.1, "LC-ωPBE-D3(BJ)": 38.7, "CCSD(T)": 35.7, "ωB97M-V in C-PCM": 36.2}, {"member": "Ga(OH)₂(H₂O)–PH₂", "note": "Hydrolysis.", "ωB97M-V": 89.1, "PBE0-D3(BJ)": 89.0, "r²SCAN-D4": 87.4, "LC-ωPBE-D3(BJ)": 93.6, "CCSD(T)": 95.0, "ωB97M-V in C-PCM": 89.1}, {"member": "In(OH)₂(H₂O)–PH₂", "note": "Hydrolysis.", "ωB97M-V": 103.9, "PBE0-D3(BJ)": 111.6, "r²SCAN-D4": 100.2, "LC-ωPBE-D3(BJ)": 108.4, "CCSD(T)": 108.5, "ωB97M-V in C-PCM": 108.3}], "agreement": {"margin": 4.0, "all methods": {"on_each_member's_sign": {"agree": 3, "disagree": 0}, "on_each_pair's_order": {"agree": 3, "disagree": 0}}, "PBE0-D3(BJ) against ωB97M-V": {"on_each_member's_sign": {"agree": 3, "disagree": 0}, "on_each_pair's_order": {"agree": 3, "disagree": 0}, "mean_difference": 4.03, "mean_absolute_difference_as_percent_of_the_mean_size": 5.5, "mean_absolute_difference_in_changes_between_members_as_percent_of_their_mean_size": 10.7}, "r²SCAN-D4 against ωB97M-V": {"on_each_member's_sign": {"agree": 3, "disagree": 0}, "on_each_pair's_order": {"agree": 3, "disagree": 0}, "mean_difference": -1.67, "mean_absolute_difference_as_percent_of_the_mean_size": 2.6, "mean_absolute_difference_in_changes_between_members_as_percent_of_their_mean_size": 5.6}, "LC-ωPBE-D3(BJ) against ωB97M-V": {"on_each_member's_sign": {"agree": 3, "disagree": 0}, "on_each_pair's_order": {"agree": 3, "disagree": 0}, "mean_difference": 5.67, "mean_absolute_difference_as_percent_of_the_mean_size": 7.6, "mean_absolute_difference_in_changes_between_members_as_percent_of_their_mean_size": 4.8}, "CCSD(T) against ωB97M-V": {"on_each_member's_sign": {"agree": 3, "disagree": 0}, "on_each_pair's_order": {"agree": 3, "disagree": 0}, "mean_difference": 5.17, "mean_absolute_difference_as_percent_of_the_mean_size": 6.9, "mean_absolute_difference_in_changes_between_members_as_percent_of_their_mean_size": 1.8}, "ωB97M-V in C-PCM against ωB97M-V": {"on_each_member's_sign": {"agree": 3, "disagree": 0}, "on_each_pair's_order": {"agree": 3, "disagree": 0}, "mean_difference": 3.3, "mean_absolute_difference_as_percent_of_the_mean_size": 4.4, "mean_absolute_difference_in_changes_between_members_as_percent_of_their_mean_size": 7.5}}}, {"quantity": "the path's highest free energy above the separate reactants at 25 °C, in kJ/mol", "methods_and_checks": ["Each cluster is a free molecule, whose name gives the bond that breaks after a dash, or as atoms 1 and 2 of its SMILES, and one step's rate isn't a film's etch rate. The functionals' values are def2-TZVPD single points by PySCF 2.15.1, in SMD water unless another continuum is named, on B3LYP-D4's structures, which a learned potential proposed, and with B3LYP-D4's vibrations. Any CCSD(T) is Psi4 1.11's DLPNO, with MP2's correction to the basis limit and ωB97M-V's solvation. The separate reactants are the cluster alone, and the etchant with its waters, each at 1 mol/L but for water, which is pure. Every method's barrier is along the path whose top is the lowest found by ωB97M-V, though it may start from a minimum beside that path, and every method's highest free energy is on that same path, which needn't be the lowest by the other methods. These calculations missed their check against measurements. ωB97M-V's barriers are 13 kJ/mol (17%) off on average for molecules in water, and order 49 of 53 clearly different pairs rightly, but its differences are about as far off as the measured ones are large. Against films' etch rates it's 27 kJ/mol (30%) off for Si, Ge and their compounds, and 44 (54%) too low for metals' oxides. It orders only 24 of 35 clear pairs of films rightly, and wrongly makes nitride faster than silica in dilute HF, and Ge slower than Si in H₂O₂.", "A metal starts with at most four neighbours here, fewer than it has in many solids, and so may react far more easily than its film. Its levels include its uptake of water, which is taken to be fast, so they aren't like for like with a nonmetal's. It can take up only the case's own few waters, which it shares with any second metal, so it may still have too few.", "Water's own path also runs in such a bath, so a barrier above water's doesn't mean that this etchant slows the step."], "members": [{"member": "Al(OH)₂(H₂O)–PH₂", "ωB97M-V": -35.4, "PBE0-D3(BJ)": -32.8, "r²SCAN-D4": -39.7, "LC-ωPBE-D3(BJ)": -21.1, "CCSD(T)": -32.1, "ωB97M-V in C-PCM": -52.1}, {"member": "Ga(OH)₂(H₂O)–PH₂", "ωB97M-V": 37.4, "PBE0-D3(BJ)": 35.9, "r²SCAN-D4": 29.8, "LC-ωPBE-D3(BJ)": 46.6, "CCSD(T)": 42.9, "ωB97M-V in C-PCM": 18.6}, {"member": "In(OH)₂(H₂O)–PH₂", "ωB97M-V": 67.0, "PBE0-D3(BJ)": 72.7, "r²SCAN-D4": 57.5, "LC-ωPBE-D3(BJ)": 75.4, "CCSD(T)": 70.1, "ωB97M-V in C-PCM": 49.3}], "agreement": {"margin": 4.0, "all methods": {"on_each_member's_sign": {"agree": 3, "disagree": 0}, "on_each_pair's_order": {"agree": 3, "disagree": 0}}, "PBE0-D3(BJ) against ωB97M-V": {"on_each_member's_sign": {"agree": 3, "disagree": 0}, "on_each_pair's_order": {"agree": 3, "disagree": 0}, "mean_difference": 2.27, "mean_absolute_difference_as_percent_of_the_mean_size": 7.0, "mean_absolute_difference_in_changes_between_members_as_percent_of_their_mean_size": 7.0}, "r²SCAN-D4 against ωB97M-V": {"on_each_member's_sign": {"agree": 3, "disagree": 0}, "on_each_pair's_order": {"agree": 3, "disagree": 0}, "mean_difference": -7.13, "mean_absolute_difference_as_percent_of_the_mean_size": 15.3, "mean_absolute_difference_in_changes_between_members_as_percent_of_their_mean_size": 5.1}, "LC-ωPBE-D3(BJ) against ωB97M-V": {"on_each_member's_sign": {"agree": 3, "disagree": 0}, "on_each_pair's_order": {"agree": 3, "disagree": 0}, "mean_difference": 10.6, "mean_absolute_difference_as_percent_of_the_mean_size": 22.8, "mean_absolute_difference_in_changes_between_members_as_percent_of_their_mean_size": 5.8}, "CCSD(T) against ωB97M-V": {"on_each_member's_sign": {"agree": 3, "disagree": 0}, "on_each_pair's_order": {"agree": 3, "disagree": 0}, "mean_difference": 3.97, "mean_absolute_difference_as_percent_of_the_mean_size": 8.5, "mean_absolute_difference_in_changes_between_members_as_percent_of_their_mean_size": 2.3}, "ωB97M-V in C-PCM against ωB97M-V": {"on_each_member's_sign": {"agree": 3, "disagree": 0}, "on_each_pair's_order": {"agree": 3, "disagree": 0}, "mean_difference": -17.7, "mean_absolute_difference_as_percent_of_the_mean_size": 38.1, "mean_absolute_difference_in_changes_between_members_as_percent_of_their_mean_size": 2.1}}}]}